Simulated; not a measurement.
{"property": "binding of a point defect to a dislocation", "host": "Mo", "host_structure": "bcc", "dislocation": "1/2⟨111⟩ 71° mixed dislocation", "burgers_vector": "1/2⟨111⟩, 2.71 Å long", "line": "⟨111⟩", "glide_plane": "{110}", "defect": "interstitial B", "series": ["Interstitials at the 1/2⟨111⟩ 71° mixed dislocation in Mo, by defect", "Interstitial B at the dislocations of Mo, by dislocation", "Interstitial B at the 1/2⟨111⟩ 71° mixed dislocation in bcc elements, by host"], "definition": "The defect's energy in the perfect crystal less that at its best place found at the core, each over the same cell without it, so that a positive value means attraction. The defect is defined by the atoms added and removed, and may take any shape.", "cell": "A periodic cell of 609 atoms, 8.1 Å long along the line, has two straight dislocations of opposite sign. Each lies 22 Å from the nearest other, and the cell was strained to cancel its mean normal stresses across the line, which leaves shear stresses of up to 0.6 GPa. One dislocation takes the defect.", "method": "Plane-wave PAW DFT in our DFT code, at 0 K, with no vibrations or spin–orbit coupling. Every run has a cutoff of 330 eV (the middle of its fade, and below the program's default for many elements) and Gaussian smearing of 0.25 eV. PBEsol relaxed the structures, at its own lattice. The values in r²SCAN and RPBE are single points on those, scaled to each one's own volume. Each supercell's energy follows our DFT code's search for lower electronic states, magnetic ones included. The reference is a perfect supercell of 216 atoms with the same length along the line. Forces are under 0.02 eV/Å, with the atoms over 11 Å across the line from the defect held, on a 1×1×2 k-mesh that is shifted by a quarter step. Half-shifted meshes of 2×2×8 and 3×3×8 in the two cells, run from the same moments with no new search, change PBEsol's binding by -0.01 eV, which is added to each method's value. They also decide between places within 0.08 eV.", "search": "At the core the learned potential PET-MAD made 88 relaxations, from unlike hollows and other places and from random leaps. DFT relaxed 4 structures: the lowest of those. The perfect crystal was searched likewise, with 1 in DFT.", "known_errors": "This kind of calculation narrowly missed its check against measurements. r²SCAN gave 9 of 13 bindings within a factor of 1.5 (median error 18%), while H in Al, N in Fe, O in Ta and Ag in Al were 36 to 70% too weak. Differences between like cases had 13 of 16 signs right, but a median error of 53%, where 50% was allowed. That covers only the hosts Al, Fe, Ni, Cu, Ag, Ta and W. In a test with embedded-atom potentials, this cell bound a vacancy 9% more strongly in W and 9% more strongly in Fe than a cell over twice as wide. In 5 DFT repeats, a line at least half as long again changed the binding by 0.015 eV (3%) on average. In 11 random cases, a search twice as wide and from another seed changed none by over 0.03 eV (3%). On nine bindings in Al, Cu, Mo and W, eight of them in smaller cells, r²SCAN in VASP differed by 0.012 eV (2%) on average, and by at most 0.035 eV (9%). On 27 in Al, Nb and Ta it differed by 0.029 eV (4%) on average, and most for Fe, whose moments differed too: by 0.12 eV (14%) in Ta, and by 0.23 eV in Nb, where our DFT code found no binding. In 58 tests of r²SCAN, PBEsol and RPBE on small cells, these settings gave forces within 0.5% of those at 600 eV with the default cores.", "binding_energy_eV": {"PBEsol": 2.37, "r²SCAN": 2.27, "RPBE": 2.13}, "agreement": "All find attraction. They span 0.24 eV, or 11% of their mean size.", "by_place": {"about": "PBEsol's binding at each unlike place that it relaxed, on the relaxations' mesh, plus the finer meshes' change of the best place's binding. So the other rows can be 0.1 eV off.", "columns": ["x from the core's middle (Å)", "y", "the clean site's volume (% over the crystal's)", "nearest atoms", "binding (eV)"], "rows": [[0.0, 1.5, 6.3, "7 Mo at 2.15–2.41 Å", 2.37], [-2.5, 1.2, 3.8, "6 Mo at 2.15–2.38 Å", 1.95]]}, "structures_in_PBEsol": {"about": "Of the main states. Atoms are given in Å from the guest, with z along the line, and at the core y normal to {110}. The crystal's nearest neighbours are 2.71 Å apart. An interstitial's clean site is the six nearest atoms of the clean cell. A Löwdin charge depends on its basis, and suits only a comparison of the two places.", "clean_core": {"atoms_unlike_the_crystal's_by_common_neighbour_analysis_in_2.71_ang_of_line": {"other": 4}}, "at_the_core": {"ang_from_the_core's_middle": 1.5, "side": "on the glide plane", "clean_site's_Voronoi_volume_percent_over_the_crystal's": 6.3, "nearest_atoms": "7 Mo at 2.15–2.41 Å", "host_atoms_that_moved_over_0.3_bonds": 0, "Lowdin_charge_e": -0.88, "moment_added_to_the_cell_muB": 0.0, "atoms": ["B 0.00 0.00 0.00", "Mo -1.90 0.39 0.93", "Mo 1.90 0.40 -0.93", "Mo 1.16 -1.99 0.40", "Mo 0.00 2.34 0.00", "Mo -1.17 -1.99 -0.41", "Mo -1.45 0.40 -1.87", "Mo 1.47 0.40 1.86", "Mo 1.14 -1.98 -2.31", "Mo -1.15 -2.00 2.30", "Mo -0.04 2.46 2.71", "Mo 0.04 2.46 -2.72", "Mo 1.15 -2.00 3.12", "Mo -1.17 -2.01 -3.13", "Mo -1.59 0.40 3.55", "Mo -2.78 2.56 -0.99", "Mo 2.79 2.57 0.98", "Mo 1.60 0.41 -3.55"]}, "in_the_perfect_crystal": {"nearest_atoms": "6 Mo at 1.98–2.19 Å", "host_atoms_that_moved_over_0.3_bonds": 0, "Lowdin_charge_e": -0.86, "moment_added_to_the_cell_muB": 0.0, "atoms": ["B 0.00 0.00 0.00", "Mo -0.81 -1.40 -1.15", "Mo 0.81 1.41 1.15", "Mo -0.64 -1.10 1.77", "Mo 0.63 1.10 -1.77", "Mo 1.89 -1.09 0.00", "Mo -1.89 1.10 0.00", "Mo 1.93 -1.09 2.72", "Mo -1.93 1.09 -2.72", "Mo 1.91 -1.13 -2.72", "Mo -1.91 1.13 2.72", "Mo -3.21 -1.13 0.87", "Mo 3.21 1.13 -0.87", "Mo 0.63 -3.34 0.87", "Mo -0.63 3.34 -0.87", "Mo 0.65 1.12 3.69", "Mo -0.65 -1.12 -3.69", "Mo 3.27 1.13 1.85", "Mo 0.66 -3.39 -1.85", "Mo -3.27 -1.12 -1.85", "Mo -0.66 3.40 1.85", "Mo -1.96 -3.40 -0.01", "Mo 1.96 3.40 0.01"]}}, "run_times": ["PBEsol relaxation of the host alone in the dipole's cell, with a search for lower electronic states, in our DFT code (609 atoms): 175 s on one H200.", "a search of a defect's sites and shapes, with the learned potential PET-MAD, 2 runs (216 to 609 atoms): 440 to 451 s each on 16 vCPUs (AMD EPYC).", "PBEsol relaxation of the defect in the dipole's cell, with a search for lower electronic states, in our DFT code, 4 runs (610 atoms): 173 to 207 s each on one H200.", "PBEsol single point of the host alone in the dipole's cell, on a finer mesh, in our DFT code (609 atoms): 94 s on one H100.", "PBEsol single point of the defect in the dipole's cell, on a finer mesh, in our DFT code (610 atoms): 82 s on one H200.", "r²SCAN single point of the defect in the dipole's cell, with a search for lower electronic states, in our DFT code (610 atoms): 250 s on one H200.", "r²SCAN single point of the host alone in the dipole's cell, with a search for lower electronic states, in our DFT code (609 atoms): 256 s on one H100.", "RPBE single point of the defect in the dipole's cell, with a search for lower electronic states, in our DFT code (610 atoms): 142 s on one H200.", "RPBE single point of the host alone in the dipole's cell, with a search for lower electronic states, in our DFT code (609 atoms): 140 s on one H200.", "PBEsol relaxation of the host alone in the perfect supercell, with a search for lower electronic states, in our DFT code (216 atoms): 694 s on 16 vCPUs (AMD EPYC).", "PBEsol relaxation of the defect in the perfect supercell, with a search for lower electronic states, in our DFT code (217 atoms): 769 s on 16 vCPUs (AMD EPYC).", "PBEsol single point of the host alone in the perfect supercell, on a finer mesh, in our DFT code (216 atoms): 24 s on one H100.", "PBEsol single point of the defect in the perfect supercell, on a finer mesh, in our DFT code (217 atoms): 27 s on one H200.", "r²SCAN single point of the defect in the perfect supercell, with a search for lower electronic states, in our DFT code (217 atoms): 1,254 s on 16 vCPUs (AMD EPYC).", "r²SCAN single point of the host alone in the perfect supercell, with a search for lower electronic states, in our DFT code (216 atoms): 1,395 s on 16 vCPUs (AMD EPYC).", "RPBE single point of the defect in the perfect supercell, with a search for lower electronic states, in our DFT code (217 atoms): 792 s on 16 vCPUs (AMD EPYC).", "RPBE single point of the host alone in the perfect supercell, with a search for lower electronic states, in our DFT code (216 atoms): 748 s on 16 vCPUs (AMD EPYC)."]}